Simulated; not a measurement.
{"series": "Pairs of W on a site of In with a defect on a site of In in bixbyite In2O3, at the charge +2", "what_changes": "the partner", "about": "These values are gathered from the members' own records, and the series may have further members that aren't given here. A pair of members is compared in the methods that have both. The methods disagree on it if two put it in opposite orders, each by more than any stated margin, and it's otherwise too close to tell if one is within that margin. Signs are counted likewise. A percentage is null where the mean size is within the margin. Agreement between methods doesn't show that they're right.", "quantities": [{"quantity": "the relaxation volume with the Fermi level tied to the conduction band's edge, in Å³", "methods_and_checks": ["Plane-wave PAW DFT, from supercells' stresses, with each method on its own lattice. Against measurements, and as a share of their mean size, HSE06 missed the volumes of 12 dopants in Si, Ge, GaAs and diamond by 20% on average, the pressure shifts of 16 levels in Si, Ge, GaAs and InP by 19%, and the traceless dipoles of 6 defects in Si and diamond by 26%, with every clear sign right. Most of those levels' shifts are largely the band's own. No other host was checked, and so no oxide or nitride."], "members": [{"member": "Mg on a site of In", "HSE06": 6.2, "DD-r²SCAN": 5.7, "r²SCAN": 4.9}, {"member": "Zn on a site of In", "HSE06": 8.3, "DD-r²SCAN": 7.4, "r²SCAN": 6.8}], "agreement": {"margin": 0.7, "all methods": {"on_each_member's_sign": {"agree": 2, "disagree": 0}, "on_each_pair's_order": {"agree": 1, "disagree": 0}}, "DD-r²SCAN against HSE06": {"on_each_member's_sign": {"agree": 2, "disagree": 0}, "on_each_pair's_order": {"agree": 1, "disagree": 0}, "mean_difference": -0.7, "mean_absolute_difference_as_percent_of_the_mean_size": 9.7, "mean_absolute_difference_in_changes_between_members_as_percent_of_their_mean_size": 19.0}, "r²SCAN against HSE06": {"on_each_member's_sign": {"agree": 2, "disagree": 0}, "on_each_pair's_order": {"agree": 1, "disagree": 0}, "mean_difference": -1.4, "mean_absolute_difference_as_percent_of_the_mean_size": 19.3, "mean_absolute_difference_in_changes_between_members_as_percent_of_their_mean_size": 9.5}}}]}